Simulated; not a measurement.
{"formula": "RaEuAgS3", "space_group": "C2/m", "property": "Bader charges", "method": {"name": "r²SCAN+rVV10, with Bader's analysis of the density", "program": "our DFT code", "known_error": "In our tests on over 100 crystals, our DFT code's and VASP's mean charges of an element differed by 0.01 e in the median, and by about 0.3 e at most, in perchlorates, where our DFT code's match a calculation with all the electrons."}, "notes": ["Sites are numbered by element in the order of the structure's list, and are given only where an element's atoms differ by 0.05 e or more.", "A Bader charge is not an oxidation state: in a salt it's usually smaller, and in an alloy it also counts how the atoms share the space.", "Our own script averages the atoms' charges, and gives any maximum of the density on a bond between two like atoms of a non-metal or metalloid to those atoms.", "Electrons between the atoms, as in an electride, count as an atom's unless the density has a maximum there.", "The values leave out spin–orbit coupling.", "The remaining notes are on the crystal's structure and ground state.", "Nearly all the compounds of Ra from which the hull is built are copies of like elements' compounds, so a missing competing phase is likelier than usual.", "r²SCAN can make the volume of a compound of divalent Eu 5% too small."], "caution": "The crystal's structure or ground state is in some doubt; see the notes after the results.", "values": {"mean_charges_e": {"Ag": 0.44, "Ra": 1.5, "Eu": 1.72, "S": -1.22}, "charges_of_unlike_sites_e": {"S1": -1.15, "S2": -1.03, "S3": -1.28, "S4": -1.28}, "mean_basin_volumes_Å3": {"Ag": 21.1, "Ra": 29.7, "Eu": 18.1, "S": 28.9}}, "structure": {"cell": {"a": 17.372, "b": 4.224, "c": 8.766, "beta": 104.52}, "sites": [["Ag", "4i", 0.0027, 0, 0.7], ["Ra", "4i", 0.3619, 0, 0.9332], ["Eu", "4i", 0.3363, 0, 0.4195], ["S", "2a", 0, 0, 0], ["S", "2d", 0, 0.5, 0.5], ["S", "4i", 0.1661, 0, 0.3638], ["S", "4i", 0.1664, 0, 0.7985]], "relaxed_in": "r²SCAN+rVV10", "starting_structure": "a guess, made by putting other elements into another crystal's structure, with its cell estimated from like compounds, by learned potentials and a fit to DFT's volumes"}, "ground_state": {"method": "r²SCAN+rVV10", "program": "our DFT code", "energy_above_hull_meV_per_atom": 29, "magnetic_order": "ferromagnetic", "kind_of_order_is_decided_in_this_method": false}, "notes_on_the_results": {"notes": ["The remaining notes are on the crystal's structure and ground state.", "The magnetic order is undecided, since the lowest states are too close to rank with confidence.", "r²SCAN puts europium's filled 4f states too high, which often closes a gap, and then makes its magnetic order unreliable. In that functional the crystal's electrons nearly fill whole bands, so the real one may well be a semiconductor.", "r²SCAN+rVV10 can choose the wrong magnetic order in a metal."]}, "run_times": {"this_property": ["Our DFT code, r²SCAN+rVV10 single point with Bader charges (12 atoms, 288 k-points, spin-polarised): 3.2 min on 16 vCPUs (Intel Xeon)."]}}